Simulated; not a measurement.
{"property": "structure and energy of a dislocation's core", "host": "ZnO", "host_structure": "wurtzite", "dislocation": "Frank–Shockley partial", "burgers_vector": "1/6⟨2-203⟩, 3.21 Å long", "line": "⟨11-20⟩", "fault_plane": "(0001)", "form": "O core: a bonding that a classical potential proposed, split or spread over 6 Å; Zn core: a bonding that a classical potential proposed", "series": "The Frank–Shockley partial by host and by form, and the dislocations of ZnO.", "cell": "A periodic cell of 356 atoms, 6.5 Å long along the line, has two straight dislocations of opposite sign, joined by a ribbon of I1 stacking fault. Each lies 13 Å from the nearest other, and the cell was strained to cancel its mean normal stresses across the line, which leaves shear stresses of up to 0.9 GPa. The two cores are chemically unlike, and can carry opposite charges, which shifts each one's electrostatic potential.", "method": "Plane-wave PAW DFT, at 0 K, with no vibrations or spin–orbit coupling. Every run has a cutoff of 330 eV (the middle of its fade, and below the program's default for many elements) and Gaussian smearing of 0.01 eV. r²SCAN relaxed the structures, at its own lattice. The values in HSE06 and a dielectric-dependent r²SCAN hybrid (23.0% exact exchange, which is 1/ε∞ in r²SCAN) are single points on those. Each supercell's energy follows the DFT code's search for lower electronic states, magnetic ones included. Forces are under 0.005 eV/Å on a 1×1×2 k-mesh that is shifted by a quarter step. The final energies and bands are on Γ-centred meshes, of 1×1×6 in r²SCAN, and 1×1×4 in HSE06 and the dielectric-dependent r²SCAN hybrid.", "search": "Classical potentials, fitted to other crystals of this sort or to this one, relaxed 4064 starts from elasticity, some after heating. DFT relaxed 4 of their low or well-known forms. The learned potential PET-MAD then relaxed 320 random leaps from the lowest, and DFT relaxed 2 of its other forms. Only neutral, stoichiometric cells of this period were tried.", "definition": "Energies are for each Å of one dislocation, as the mean of the two. The excess is over the same atoms in the perfect crystal, and depends on this cell. The core's energy is that less the array's anisotropic elastic energy and the fault's, such that a lone dipole of width d along x has 2 E_core + 2 K ln(d/b) + γd. So it depends on the choice of b as the core's radius. The excess volume is the cell's over the crystal's for the same atoms, at the crystal's length along the line. Forms are compared by the core's energy, with r²SCAN's elastic and fault energies in every method.", "known_errors": "This kind of calculation missed its check against measurements. Only 4 of 11 HSE06 level depths were within a factor of 1.5 (median error 61%), and those of partials in CdTe, ZnSe and GaN, which charge each other in these cells, were 680–850% too deep. r²SCAN matched 9 of 11 imaged forms, no better than guessing, missing AlN's edge and GaN's mixed core. Two spacings in CdTe were 1% and 11% too wide. Energies and bond lengths are unchecked. For the lowest forms of 12 partials and Lomer dislocations, a cell with 1.8 times the atoms changed the core's energy by 0.005 eV/Å (2%) on average, and the array's HSE06 gap by 0.05 eV (5%). Split and metallic cores can change several times as much. In 19 random cases, twice as many leaps from another seed found a lower form twice, by up to 0.015 eV/Å (4%), and once missed the first search's, by 0.07 eV/Å (12%). In 58 tests of r²SCAN, PBEsol and RPBE on small cells, these settings gave forces within 0.5% of those at 600 eV with the default cores.", "doubts": ["Some of these results are doubtful; see the notes after them."], "excess_energy_eV_per_ang": {"r²SCAN": 1.149, "HSE06": 1.229, "dielectric-dependent r²SCAN hybrid": 1.254}, "agreement": "They span 0.105 eV/Å, or 9% of their mean size.", "in_r²SCAN": {"core_energy_eV_per_ang": 0.827, "elastic_energy_eV_per_ang": 0.3, "prefactor_K_eV_per_ang": 0.358, "fault_energy_mJ_per_m2": 34, "excess_volume_ang3_per_ang": -0.2, "crystal": {"lattice_ang": {"a": 3.235, "c": 5.211}, "stiffness_GPa": {"C11": 211, "C12": 129, "C13": 113, "C33": 221, "C44": 38}}}, "forms": {"energy_over_r²SCAN's_lowest_form_eV_per_ang": {"a bonding that a classical potential proposed": {"r²SCAN": 0.0, "HSE06": 0.0, "dielectric-dependent r²SCAN hybrid": 0.0}, "O core: a bonding that a classical potential proposed, split or spread over 6 Å; Zn core: a bonding that a classical potential proposed": {"r²SCAN": 0.008, "HSE06": 0.006, "dielectric-dependent r²SCAN hybrid": 0.006}}, "agreement": "No method puts another form more than 0.005 eV/Å below r²SCAN's lowest.", "starts_that_gave_no_form_of_their_own": {"5/7 ring, with every atom fourfold": "It became like the form: O core: a bonding that a classical potential proposed, split or spread over 6 Å; Zn core: a bonding that a classical potential proposed."}}, "Kohn_Sham_levels": {"about": "In eV above the perfect crystal's valence edge, as the potential at the atoms farthest from the cores places it, and at the mesh's k-points. They include the shifts from the array's strain and its fault. Where has_gap is false, bands overlap or are partly filled. bands has up to four filled and four empty ones that reach into the gap (in a magnetic cell each is one spin's), each as its lowest and highest level, its filling, and at its end nearest mid-gap its shares within 2.3 bonds of the O core and the Zn core (where an even spread gives 0.11).", "r²SCAN": {"crystal's_gap": 1.26, "highest_filled_level": 0.82, "lowest_empty_level": 1.09, "has_gap": true}, "HSE06": {"crystal's_gap": 2.54, "highest_filled_level": 1.04, "lowest_empty_level": 2.28, "has_gap": true, "bands": [[0.46, 0.75, 1.0, 0.95, 0.0], [0.53, 0.83, 1.0, 0.9, 0.0], [0.82, 0.91, 1.0, 0.95, 0.0], [0.92, 1.04, 1.0, 0.97, 0.0], [2.28, 3.89, 0.0, 0.02, 0.38]]}, "dielectric-dependent r²SCAN hybrid": {"crystal's_gap": 3.36, "highest_filled_level": 1.04, "lowest_empty_level": 3.07, "has_gap": true}}, "structure_in_r²SCAN": {"about": "z is along the line, and y normal to (0001). The atoms nearest to a core are given as element, x, y and z in Å from its middle, and Löwdin charge in e (less the cell's mean). Atoms count as bonded within 1.2 times the crystal's bond, and like ones that share no unlike neighbour within 1.22 times their covalent radii's sum and 1.4 bonds (1.5 if both lack a neighbour). A core is named after the element of most of its oddly bonded atoms.", "cell_ang": [[17.67, -19.39, 0.0], [15.82, 19.39, 0.0], [0.0, 0.0, 6.47]], "O core": {"period_ang": 6.47, "in_6.47_ang_of_line": {"rings_of_3_4_5_or_7_atoms": {"4": 3}, "atoms_without_their_four_usual_neighbours": {"O bonded to 3 Zn": 3, "Zn bonded to 5 O": 1}}, "shortest_and_longest_bonds_ang": {"Zn–O": [1.87, 2.34]}, "least_and_greatest_bond_angle_deg": [78, 177], "least_and_greatest_Voronoi_volume_percent_over_the_crystal's": [-8.2, 16.9], "electron's_potential_energy_around_it_over_the_far_atoms'_eV": 0.44, "atoms": ["O -0.56 -0.95 3.24 -1.36", "O 0.86 0.93 0.01 -1.35", "Zn -1.38 -0.45 1.63 1.36", "Zn -1.38 -0.45 4.86 1.36", "O -1.04 -1.33 0.01 -1.35", "O 1.00 1.50 3.24 -1.36", "Zn -0.85 1.86 3.24 1.37", "Zn -0.76 1.91 0.01 1.36", "Zn 1.82 1.24 1.59 1.36", "Zn 1.82 1.25 4.90 1.36", "O -1.79 1.45 1.60 -1.37", "O -1.79 1.45 4.88 -1.37", "Zn 0.27 -2.64 3.24 1.36", "Zn 0.27 -2.67 0.01 1.36", "O 3.48 0.09 4.86 -1.33", "O 3.48 0.09 1.63 -1.33", "O -3.32 -1.18 1.66 -1.36", "O -3.32 -1.18 4.83 -1.36", "O -0.55 -3.52 1.65 -1.36", "O -0.55 -3.52 4.83 -1.36", "O 2.25 -2.77 0.01 -1.33", "O 2.27 -2.78 3.24 -1.33", "Zn 3.13 -1.92 4.86 1.35", "Zn 3.13 -1.92 1.63 1.35"]}, "Zn core": {"period_ang": 3.24, "in_6.47_ang_of_line": {"rings_of_3_4_5_or_7_atoms": {"5": 4, "7": 4}, "atoms_without_their_four_usual_neighbours": {"Zn bonded to 3 O and 1 Zn": 4}}, "shortest_and_longest_bonds_ang": {"Zn–O": [1.87, 2.18], "Zn–Zn": [2.86, 2.86]}, "least_and_greatest_bond_angle_deg": [77, 129], "least_and_greatest_Voronoi_volume_percent_over_the_crystal's": [-8.4, 15.1], "electron's_potential_energy_around_it_over_the_far_atoms'_eV": -0.47, "atoms": ["Zn -0.42 -1.00 1.63 1.32", "Zn -0.42 -1.00 4.86 1.32", "O -1.38 -0.83 3.24 -1.34", "O -1.38 -0.83 0.01 -1.34", "Zn 1.01 1.48 4.86 1.32", "Zn 1.01 1.48 1.63 1.32", "O 1.67 0.82 0.01 -1.35", "O 1.67 0.82 3.24 -1.35", "O 1.39 -1.53 1.63 -1.37", "O 1.39 -1.53 4.86 -1.37", "Zn 2.33 -1.04 3.24 1.37", "Zn 2.34 -1.04 0.01 1.37", "Zn -3.04 0.33 3.24 1.35", "Zn -3.04 0.33 0.01 1.35", "O 0.15 3.14 4.86 -1.35", "O 0.15 3.14 1.63 -1.35", "Zn -1.57 -3.00 3.24 1.34", "Zn -1.58 -3.00 0.01 1.34", "O -2.69 2.35 3.24 -1.33", "O -2.69 2.35 0.01 -1.33", "O -0.63 -3.56 4.86 -1.36", "O -0.63 -3.56 1.63 -1.36", "Zn -1.86 3.24 4.86 1.35", "Zn -1.86 3.24 1.63 1.35"]}}, "notes_on_the_results": {"doubts": ["A core is split or spread over 6 Å, so its parts lie nearer to the other dislocation than its middle does, and its energy depends on this cell more than a compact one's."]}, "run_times": ["r²SCAN relaxations of a clean dipole's atoms and cell, in the DFT code, 7 runs (356 to 360 atoms): 921 to 6,544 s each on 16 vCPUs (AMD EPYC).", "r²SCAN single point of a clean dipole, with a search for lower electronic states, in the DFT code (356 atoms): 29 s on one H200.", "HSE06 single point of a clean dipole, with a search for lower electronic states, in the DFT code (356 atoms): 49 s on one H200.", "dielectric-dependent r²SCAN hybrid single point of a clean dipole, with a search for lower electronic states, in the DFT code (356 atoms): 67 s on one H200.", "r²SCAN relaxations of the stacking fault alone, in the DFT code (14 atoms): 51 s on 8 vCPUs (AMD EPYC).", "a search for other forms of the cores, with the learned potential PET-MAD, 2 runs (356 atoms): 452 to 909 s each on 16 vCPUs (AMD EPYC, Intel Xeon).", "r²SCAN single point of the perfect supercell, with a search for lower electronic states, in the DFT code (384 atoms): 18 s on one H100.", "HSE06 single point of the perfect supercell, with a search for lower electronic states, in the DFT code (384 atoms): 41 s on one H200.", "dielectric-dependent r²SCAN hybrid single point of the perfect supercell, with a search for lower electronic states, in the DFT code (384 atoms): 59 s on one H200."]}